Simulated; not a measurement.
{"formula": "MgIr4Ge6", "space_group": "I-42m", "property": "plasma frequency and Fermi velocity", "method": {"name": "r²SCAN", "program": "The DFT code and BoltzTraP2 26.3.1", "known_error": "In our tests on 28 metals, its plasma frequencies missed the measured ones by 13% in the median and were mostly too high, most of all in the magnets Fe and FeSn, at 1.7 and 2.6 times the measured."}, "notes": ["BoltzTraP2 interpolated the bands from 102 irreducible k-points. The sums over the Fermi surface are at 300 K, without spin–orbit coupling. The plasma frequency is Drude's, unscreened. All electrons are taken to have one mean free path λ, which isn't calculated. Correlations that make electrons heavier are left out."], "structure": {"cell": {"a": 6.486, "c": 9.065}, "sites": [["Mg", "2a", 0, 0, 0], ["Ir", "8i", 0.191, 0.191, 0.4184], ["Ge", "4c", 0, 0.5, 0], ["Ge", "8i", 0.1579, 0.1579, 0.7027]], "relaxed_in": "r²SCAN", "starting_structure": "a guess, made by putting other elements into another crystal's structure, and relaxing or resizing it with learned potentials"}, "values": {"plasma_frequency_eV": 3.13, "rms_fermi_velocity_1e5_m_per_s": 7.26, "resistivity_times_mean_free_path_1e-16_ohm_m2": 37.2, "lowest_plasma_frequency_eV": 1.62, "highest_plasma_frequency_eV": 3.66, "resistivity_times_mean_free_path_along_best_axis_1e-16_ohm_m2": 27.1, "resistivity_times_mean_free_path_along_worst_axis_1e-16_ohm_m2": 143}, "ground_state": {"method": "r²SCAN", "program": "dft", "energy_above_hull_meV_per_atom": 0, "magnetic_order": "none"}, "notes_on_the_results": {"notes": ["The plasma frequency is 3.66 eV in the ab plane and 1.62 along c, with a root mean square of 3.13. On their own k-mesh, these sums have 0.12 states per eV and atom at the Fermi level.", "The resistivity times λ is 27.1 × 10⁻¹⁶ Ω m² in the ab plane and 143 along c, with a harmonic mean of 37.2."]}, "run_times": {"this_property": ["r²SCAN single point with band energies (11 atoms, 6×6×6 k-mesh, bands at 40 k-points): 29 s on 4 vCPUs (AMD EPYC).", "r²SCAN single point with band energies, 2 runs (11 atoms, 6×6×6 k-mesh): 12 s (bands at 102 k-points) and 40 s (bands at 320 k-points) on 16 vCPUs (AMD EPYC).", "BoltzTraP2, band interpolation and Boltzmann transport, 2 runs (11 atoms, 2 bands): 4 s (102 irreducible k-points) and 5 s (40 irreducible k-points) on 4 vCPUs (AMD EPYC).", "Together these used 16 vCPU-minutes."]}}